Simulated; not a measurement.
{"material": "amorphous Si₄₆Al₄₄Ti₁₀ oxynitride with 21% N", "family": "silicate, aluminate and oxynitride glasses", "design": {"Al": 44, "Mg": 0, "Sr": 0, "La": 0, "Y": 0, "Sc": 0, "Ta": 0, "Ti": 10, "nitrogen": 21}, "nominal_atomic_percent": {"Si": 17.62, "Al": 16.85, "Ti": 3.83, "O": 48.74, "N": 12.96}, "method": "One small cell of this glass, which a learned potential quenched from the melt. r²SCAN in the DFT code relaxed the atoms without spin, in a cell whose volume the potential had set, and HSE06 was run on the result. A gap lies between a cell's highest filled and lowest empty levels at Γ, so tail and defect states count. The formation energy is from the elements' crystals and O₂ and N₂ molecules, with no correction. The quench is many orders of magnitude faster than any real melt's, and the glass has no hydrogen or pores, so a deposited film may be denser or lighter. This composition may crystallise, unmix or lose nitrogen when it is really melted.", "check_against_measurements": "None of these values has been checked against measurements.", "atoms_in_the_cell": {"Al": 13, "N": 11, "O": 39, "Si": 15, "Ti": 3}, "shows_crystalline_order": false, "formation_energy_ev_per_atom": -2.532, "r2scan_gap_ev": 2.215, "hse06_gap_ev": 3.332, "relaxation": {"converged": true, "steps": 6, "energy_change_ev": -0.106, "largest_force_left_ev_per_angstrom": 0.044}, "structure_from_the_learned_potential": {"cubic_cell_side_angstrom": 10.092, "positions_angstrom": {"Al": [[2.324, 2.203, 3.01], [6.198, 7.552, 7.596], [8.091, 5.396, 5.72], [1.916, 8.328, 3.528], [8.972, 8.166, 6.688], [1.996, 9.212, 8.454], [9.269, 7.973, 2.797], [7.303, 0.458, 6.933], [6.091, 6.91, 0.636], [7.678, 9.615, 9.401], [4.225, 6.652, 5.293], [9.096, 0.224, 4.318], [4.839, 0.974, 3.869]], "N": [[8.507, 9.705, 5.894], [3.64, 2.947, 6.5], [6.229, 6.354, 9.002], [9.851, 4.736, 5.452], [7.801, 3.319, 9.524], [7.095, 4.566, 4.377], [2.705, 0.01, 6.89], [8.821, 2.196, 4.475], [1.214, 6.532, 3.592], [7.395, 0.784, 0.659], [2.037, 5.692, 0.954]], "O": [[2.687, 8.878, 2.059], [6.619, 5.789, 1.834], [9.32, 2.943, 7.239], [8.379, 0.891, 8.375], [0.291, 7.275, 6.105], [2.831, 2.16, 10.082], [5.43, 2.609, 0.338], [9.17, 5.864, 9.168], [5.423, 6.644, 4.053], [7.194, 4.455, 6.986], [3.297, 8.405, 9.34], [8.255, 9.524, 2.868], [1.172, 7.494, 8.916], [5.001, 0.016, 5.38], [2.979, 5.133, 8.301], [4.643, 7.816, 6.68], [2.013, 3.918, 3.166], [5.964, 2.331, 4.306], [0.212, 2.43, 9.628], [3.014, 1.309, 4.435], [1.19, 1.521, 1.888], [8.171, 6.866, 3.669], [3.967, 1.898, 2.369], [5.7, 9.992, 2.78], [4.418, 7.304, 0.976], [8.926, 8.409, 8.662], [0.341, 9.109, 3.731], [6.362, 1.94, 6.861], [7.625, 6.96, 6.575], [6.556, 9.253, 8.01], [6.945, 8.489, 0.776], [3.144, 8.176, 4.85], [4.421, 0.108, 0.493], [2.455, 5.604, 5.758], [7.408, 2.97, 2.161], [1.115, 2.167, 5.753], [1.235, 0.092, 9.64], [9.661, 7.649, 1.095], [4.76, 5.186, 6.266]], "Si": [[7.442, 2.99, 3.77], [9.767, 7.315, 9.608], [0.86, 6.011, 5.257], [1.726, 5.339, 2.509], [7.037, 2.429, 0.667], [8.975, 2.38, 8.7], [3.316, 4.572, 6.818], [2.625, 1.609, 6.058], [6.982, 9.786, 1.862], [4.187, 1.698, 0.756], [3.711, 8.773, 0.831], [9.805, 3.017, 5.677], [3.874, 9.179, 6.014], [1.324, 1.517, 0.27], [6.772, 5.989, 3.417]], "Ti": [[5.749, 3.36, 6.041], [2.759, 6.425, 9.616], [7.556, 5.054, 8.714]]}}, "structure_relaxed_by_dft": {"cubic_cell_side_angstrom": 10.092, "positions_angstrom": {"Al": [[2.324, 2.204, 2.996], [6.216, 7.539, 7.599], [8.1, 5.402, 5.722], [1.898, 8.312, 3.507], [8.99, 8.173, 6.684], [1.994, 9.234, 8.469], [9.226, 7.995, 2.769], [7.321, 0.45, 6.939], [6.098, 6.897, 0.642], [7.694, 9.618, 9.407], [4.233, 6.643, 5.295], [9.081, 0.227, 4.317], [4.836, 0.985, 3.851]], "N": [[8.509, 9.699, 5.888], [3.647, 2.951, 6.507], [6.259, 6.342, 9.008], [9.855, 4.735, 5.462], [7.788, 3.315, 9.53], [7.104, 4.569, 4.38], [2.704, 10.092, 6.885], [8.819, 2.195, 4.479], [1.235, 6.512, 3.602], [7.396, 0.781, 0.655], [2.028, 5.687, 0.938]], "O": [[2.68, 8.878, 2.054], [6.611, 5.762, 1.826], [9.306, 2.936, 7.24], [8.398, 0.882, 8.378], [0.304, 7.28, 6.093], [2.821, 2.172, 0.005], [5.419, 2.617, 0.345], [9.178, 5.865, 9.137], [5.414, 6.641, 4.038], [7.187, 4.453, 6.975], [3.282, 8.403, 9.354], [8.228, 9.536, 2.873], [1.182, 7.487, 8.916], [4.994, 0.005, 5.351], [2.99, 5.157, 8.305], [4.645, 7.825, 6.676], [2.019, 3.922, 3.153], [5.963, 2.338, 4.328], [0.209, 2.441, 9.629], [3.002, 1.316, 4.442], [1.171, 1.528, 1.895], [8.157, 6.868, 3.651], [3.966, 1.9, 2.368], [5.689, 10.0, 2.768], [4.431, 7.321, 0.982], [8.951, 8.417, 8.663], [0.324, 9.091, 3.712], [6.356, 1.93, 6.871], [7.648, 6.958, 6.584], [6.568, 9.244, 8.018], [6.957, 8.475, 0.793], [3.142, 8.17, 4.835], [4.411, 0.116, 0.49], [2.46, 5.607, 5.769], [7.373, 2.934, 2.173], [1.123, 2.187, 5.785], [1.231, 0.106, 9.647], [9.654, 7.635, 1.085], [4.767, 5.192, 6.272]], "Si": [[7.444, 2.996, 3.771], [9.763, 7.304, 9.6], [0.868, 6.0, 5.272], [1.742, 5.344, 2.511], [7.022, 2.424, 0.663], [8.972, 2.381, 8.708], [3.336, 4.585, 6.834], [2.631, 1.614, 6.067], [6.966, 9.786, 1.852], [4.176, 1.704, 0.753], [3.714, 8.783, 0.832], [9.799, 3.014, 5.688], [3.873, 9.174, 5.992], [1.316, 1.537, 0.281], [6.766, 5.985, 3.407]], "Ti": [[5.776, 3.346, 6.056], [2.755, 6.441, 9.617], [7.565, 5.048, 8.714]]}}, "run_times": ["a learned potential's quench at 7 K/ps in LAMMPS, 4 melts to a run, 4 runs (402 atoms): 4,048 to 4,157 s each on 4 vCPUs (AMD EPYC).", "a learned potential's quench of 6 small cells in LAMMPS (81 atoms): 260 s on 4 vCPUs (AMD EPYC).", "r²SCAN relaxation, 6 runs (81 atoms): 37 to 94 s each on 16 vCPUs (AMD EPYC, Intel Xeon).", "r²SCAN single point, 6 runs (81 atoms): 5 to 10 s each on 16 vCPUs (AMD EPYC).", "HSE06 single point, 6 runs (81 atoms): 13 to 24 s each on 16 vCPUs (AMD EPYC)."]}